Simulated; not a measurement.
{"formula": "BaY2Si6", "space_group": "P6/mmm", "property": "Bader charges", "method": {"name": "r²SCAN, with Bader's analysis of the density", "program": "our DFT code", "known_error": "In our tests on over 100 crystals, our DFT code's and VASP's mean charges of an element differed by 0.01 e in the median, and by about 0.3 e at most, in perchlorates, where our DFT code's match a calculation with all the electrons."}, "notes": ["A Bader charge is not an oxidation state: in a salt it's usually smaller, and in an alloy it also counts how the atoms share the space.", "Our own script averages the atoms' charges, and gives any maximum of the density on a bond between two like atoms of a non-metal or metalloid to those atoms.", "Electrons between the atoms, as in an electride, count as an atom's unless the density has a maximum there."], "structure": {"cell": {"a": 7.197, "c": 4.222}, "sites": [["Ba", "1a", 0, 0, 0], ["Y", "2c", "1/3", "2/3", 0], ["Si", "6k", 0.3407, 0, 0.5]], "relaxed_in": "r²SCAN", "starting_structure": "a guess, made by putting other elements into a known structure and scaling its cell"}, "values": {"mean_charges_e": {"Ba": 1.06, "Y": 1.66, "Si": -0.73}, "mean_basin_volumes_Å3": {"Ba": 23.2, "Y": 16.7, "Si": 22.1}}, "ground_state": {"method": "r²SCAN", "program": "our DFT code", "energy_above_hull_meV_per_atom": 159, "magnetic_order": "none"}, "run_times": {"this_property": ["Our DFT code, r²SCAN single point with Bader charges (9 atoms, 588 k-points): 16 s on 4 vCPUs (AMD EPYC)."]}}